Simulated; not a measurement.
{"material": "C2/m TaSb₂(10-1) on R-3m YOF(0001)", "family": "metals on semiconductors and insulators", "design": {"substrate": "YOF", "film": "TaSb2", "fit": 1}, "method": "One abrupt interface between two stoichiometric slabs in vacuum, at 0 K, with the film strained to the substrate. Indices are on the axes of each space group's standard setting. Each crystal was relaxed beforehand in r²SCAN+rVV10 in VASP. The learned potential PET-MAD ranked its faces and endings, and with D3 chose the arrangement, and but for magnetic metals and some other magnets set the film's thinning and inner displacements and each slab's far face, which DFT holds as they are. r²SCAN+rVV10 in our DFT code (PAW, 480 eV, dipole correction) relaxed up to 6 Å on each side of the interface, and the same atoms of each slab alone, for up to three pairs of endings. The values are those of the pair with the highest work of separation less the cost of its two cuts, which is the potential's less what the bare slabs gain in DFT. Band edges are those of the unstrained bulk crystals in HSE06, plus any spin–orbit shift from r²SCAN in VASP, lined up by the atoms' potentials in each slab's middle, and followed to the interface along any field there.", "check_against_measurements": {"summary": "The barriers were compared with published measurements on 249 pairs, whatever face was measured and with a pair's two barriers related by its measured gap, and were 0.45 eV off for electrons and 0.53 for holes (root mean square), with the largest misses on wide gaps. Their differences between two substrates under one metal beat predicting none, though for electrons only narrowly without the gaps of over 5 eV, but those between two metals on one substrate didn't: they were 0.44 eV off against 0.38, though 70% of those measured at 0.2 eV or more had the right sign. The works were compared with those of 62 pairs, mostly from liquid drops on ceramics or glass and then raised by 28% (the median by which the solid metals' calculated surface energies exceed their liquids' measured surface tensions), and were 0.76 J/m² too high on average, most of all on nitrides, SiC and diamond, and their differences were worse than predicting none (1.04 against 0.54 J/m²). The dipole is unchecked. Where two metals' barriers were calculated to differ by 0.65 eV or more, the measured difference was typically a third of that, so a ranking of metals is the calculation's, and may not hold in real contacts. The 25 electron barriers that were calculated at 0.6 eV or less, with 1.5 eV or more for holes, were 0.5 eV too low on average. About a fifth of the library was added after this comparison: most of its magnets, ordered alloys and semimetals, every crystal of over 24 atoms, and those with Pr, Nd or a noble gas. Eleven electron barriers with those metals, seven of them Cr's, were then 0.77 eV off, or 0.43 without Cr on BN, which was 2.2 eV too low. Three more were stopped unfinished.", "properties": {"electron barrier": {"bar": "missed, with an error in a change of substrate of 0.63 eV, against a bar of 0.40 and 1.31 for predicting no change", "least_change_taken_as_resolved": "0.65 eV"}, "hole barrier": {"bar": "missed, with an error in a change of substrate of 0.80 eV, against a bar of 0.40 and 1.71 for predicting no change", "least_change_taken_as_resolved": "0.8 eV"}}, "failed": {"a barrier's change between two metals on one substrate": "an error of 0.44 eV, against a bar of 0.40 and 0.38 for predicting no change", "work of separation": "an error in a change of 1.04 J/m², against a bar of 0.45 and 0.54 for predicting no change"}}, "known_limit": "Against measurements of liquid metals on crystals with a gap, this method's works of separation did worse than predicting no change. They are those of ideal, clean faces, and can be many times the measured ones, above all on diamond, SiC and nitrides. Our DFT code often warns that a k-mesh, which is shifted off Γ, lacks the crystal's symmetry. For 107 bulk crystals with that warning, the HSE06 gaps were within 0.1 eV of VASP's. Its effect on the slabs is untested.", "warnings": ["Nothing tests how far the two crystals would react in time, or whether this interface could be grown. Other faces, endings or oxygen contents can give very different values."], "caution": "Some of these results are doubtful; see the notes after them.", "substrate": {"formula": "YOF", "space_group": "R-3m", "lattice_lengths_A": [3.786, 3.786, 18.832], "face": "(0001)", "cells_in_the_ending": 1, "outer_planes_before_relaxing": "F, Y at 1.0 Å, O at 1.6 Å", "on_the_relaxed_bare_face": "each element's outermost atom lies at a depth of 0.0 Å for F, 1.1 Å for Y and 1.6 Å for O", "hse06_gap_eV": 6.66, "r2scan_rvv10_gap_without_spin_orbit_coupling_eV": 5.47, "spin_orbit_coupling_included": true, "bare_ionisation_energy_eV": 7.53, "bare_electron_affinity_eV": 0.87}, "film": {"formula": "TaSb2", "space_group": "C2/m", "lattice_lengths_A": [10.245, 3.672, 8.328], "face": "(10-1)", "cells_in_the_ending": 1, "outer_planes_before_relaxing": "Sb, Sb at 0.7 Å, Ta at 1.3 Å, Ta at 1.9 Å", "on_the_relaxed_bare_face": "each element's outermost atom lies at a depth of 0.0 Å for Sb and 1.3 Å for Ta", "note": "The lattice lengths are the unstrained crystal's, and the bare levels the strained film's.", "bare_work_function_eV": 4.87}, "fit": "2 cells of TaSb₂(10-1) on 6 of YOF(0001), with [010] along [1-210], in 74.5 Å² and 144 atoms; the film is strained by +5.0% and +3.1% in the plane and −2.0% along its normal", "values": {"electron_barrier_eV": 4.03, "hole_barrier_eV": 2.63, "work_of_separation_J_per_m2": 0.25, "shortest_distance_across_A": 3.02, "interface_dipole_eV": -0.03}, "standard_errors": {}, "definitions": {"electron_barrier_eV": "The substrate's conduction edge less the Fermi level.", "hole_barrier_eV": "The Fermi level less the substrate's valence edge.", "work_of_separation_J_per_m2": "The energy to part the interface into two relaxed slabs, with the film still strained.", "shortest_distance_across_A": "The shortest distance between an atom of the substrate and one of the film.", "interface_dipole_eV": "How far joining raises the film's levels against the substrate's, from where a common vacuum level puts them."}, "search": ["the learned potential PET-MAD, with D3's dispersion, relaxed 32 placings, and has a work of separation of 0.35 J/m² for this one", "YOF ends, before relaxing and in one cell of its face, in F, Y at 1.0 Å, O at 1.6 Å", "TaSb₂ ends, before relaxing and in one cell of its face, in Sb, Sb at 0.7 Å, Ta at 1.3 Å, Ta at 1.9 Å"], "other_endings": [], "bonding": "shortest distance across 3.02 Å (Sb–F, the film's atom first); contacts within 1.17 times their covalent radii and 0.7 Å of both atoms' shortest: Sb–Y 1.3 per nm² at 3.67 Å", "structure": {"cell_A": [[3.786, 0.0, 0.0], [0.0, 19.673, 0.0], [0.0, 0.0, 44.8]], "symbols": "F Y O O Y F F Y O O Y F F Y O O Y F F Y O O Y F F Y O O Y F F Y O O Y F F Y O O Y F F Y O O Y F F Y O O Y F F Y O O Y F F Y O O Y F F Y O O Y F F Y O O Y F F Y O O Y F F Y O O Y F F Y O O Y F F Y O O Y F F Y O O Y F Sb Sb Ta Ta Sb Sb Sb Sb Ta Ta Sb Sb Sb Sb Ta Ta Sb Sb Sb Sb Ta Ta Sb Sb Sb Sb Ta Ta Sb Sb Sb Sb Ta Ta Sb Sb", "substrate_atoms": 108, "positions_from_the_learned_potential_A": [[1.9, 1.1, 7.19], [0.0, 2.19, 8.25], [0.0, 0.0, 8.82], [0.0, 2.19, 10.51], [1.89, 3.28, 11.07], [1.89, 1.09, 12.13], [1.89, 3.28, 13.49], [1.89, 1.09, 14.53], [0.0, 2.19, 15.09], [1.89, 1.09, 16.8], [0.0, 2.19, 17.36], [0.0, 0.0, 18.41], [3.78, 2.19, 19.81], [1.89, 3.28, 20.85], [1.89, 1.1, 21.42], [1.89, 3.28, 23.12], [1.89, 1.1, 23.66], [3.78, 2.19, 24.76], [0.0, 4.38, 7.19], [1.89, 5.46, 8.25], [1.89, 3.28, 8.82], [1.89, 5.47, 10.51], [3.79, 6.56, 11.07], [0.0, 4.37, 12.13], [3.79, 6.56, 13.49], [0.0, 4.37, 14.53], [1.89, 5.46, 15.09], [3.79, 4.37, 16.8], [1.89, 5.46, 17.36], [1.89, 3.28, 18.41], [1.89, 5.46, 19.81], [3.78, 6.55, 20.85], [3.78, 4.37, 21.42], [3.78, 6.55, 23.11], [3.78, 4.37, 23.69], [1.89, 5.49, 24.77], [1.9, 7.65, 7.19], [0.0, 8.74, 8.25], [0.0, 6.56, 8.82], [0.0, 8.74, 10.51], [1.89, 9.84, 11.07], [1.89, 7.65, 12.13], [1.89, 9.84, 13.49], [1.89, 7.65, 14.53], [0.0, 8.74, 15.09], [1.89, 7.65, 16.8], [0.0, 8.74, 17.36], [0.0, 6.56, 18.41], [3.78, 8.74, 19.81], [1.89, 9.83, 20.84], [1.89, 7.65, 21.41], [1.89, 9.84, 23.1], [1.89, 7.66, 23.66], [3.78, 8.73, 24.73], [0.0, 10.93, 7.19], [1.89, 12.02, 8.25], [1.89, 9.84, 8.82], [1.89, 12.02, 10.51], [3.79, 13.12, 11.07], [0.0, 10.93, 12.13], [3.79, 13.12, 13.49], [0.0, 10.93, 14.53], [1.89, 12.02, 15.09], [3.79, 10.93, 16.8], [1.89, 12.02, 17.36], [1.89, 9.84, 18.41], [1.89, 12.01, 19.79], [3.78, 13.12, 20.83], [3.78, 10.93, 21.4], [3.78, 13.13, 23.08], [3.78, 10.94, 23.64], [1.89, 12.06, 24.67], [1.9, 14.21, 7.19], [0.0, 15.3, 8.25], [0.0, 13.12, 8.82], [0.0, 15.3, 10.51], [1.89, 16.39, 11.07], [1.89, 14.21, 12.13], [1.89, 16.39, 13.49], [1.89, 14.21, 14.53], [0.0, 15.3, 15.09], [1.89, 14.21, 16.8], [0.0, 15.3, 17.36], [0.0, 13.12, 18.41], [3.78, 15.31, 19.79], [1.89, 16.39, 20.81], [1.89, 14.2, 21.38], [1.89, 16.38, 23.05], [1.89, 14.21, 23.65], [3.78, 15.33, 24.72], [0.0, 17.49, 7.19], [1.89, 18.58, 8.25], [1.89, 16.39, 8.82], [1.89, 18.58, 10.51], [3.79, 0.0, 11.07], [0.0, 17.49, 12.13], [3.79, 19.67, 13.49], [0.0, 17.49, 14.53], [1.89, 18.58, 15.09], [3.79, 17.49, 16.8], [1.89, 18.58, 17.36], [1.89, 16.39, 18.41], [1.89, 18.6, 19.8], [3.78, 0.0, 20.84], [3.78, 17.49, 21.38], [3.78, 19.67, 23.11], [3.78, 17.46, 23.62], [1.89, 18.48, 24.7], [1.83, 7.8, 37.61], [1.84, 4.03, 37.06], [3.73, 5.95, 36.23], [3.73, 9.0, 35.72], [1.84, 1.47, 35.46], [1.84, 7.24, 34.43], [3.73, 4.36, 33.87], [3.73, 10.2, 33.15], [1.83, 2.49, 32.62], [1.83, 5.63, 31.93], [3.73, 7.79, 31.45], [3.72, 3.75, 30.71], [1.83, 0.94, 30.17], [1.84, 6.67, 29.13], [3.73, 8.96, 28.88], [3.72, 2.23, 28.31], [1.83, 4.14, 27.53], [1.84, 10.13, 27.06], [1.83, 17.64, 37.61], [1.84, 13.86, 37.06], [3.73, 15.78, 36.23], [3.73, 18.84, 35.72], [1.84, 11.31, 35.46], [1.84, 17.08, 34.43], [3.73, 14.2, 33.87], [3.73, 0.36, 33.15], [1.83, 12.32, 32.62], [1.83, 15.46, 31.93], [3.73, 17.62, 31.44], [3.73, 13.58, 30.7], [1.84, 10.77, 30.18], [1.84, 16.49, 29.11], [3.73, 18.81, 28.88], [3.73, 12.01, 28.32], [1.84, 13.93, 27.46], [1.83, 0.32, 27.09]], "relaxed_positions_A": [[1.9, 1.1, 7.19], [0.0, 2.19, 8.25], [0.0, 0.0, 8.82], [0.0, 2.19, 10.51], [1.89, 3.28, 11.07], [1.89, 1.09, 12.13], [1.89, 3.28, 13.49], [1.89, 1.09, 14.53], [0.0, 2.19, 15.09], [1.89, 1.09, 16.8], [0.0, 2.19, 17.36], [0.0, 0.0, 18.41], [3.79, 2.19, 19.77], [1.89, 3.28, 20.82], [1.89, 1.1, 21.38], [1.89, 3.28, 23.07], [1.89, 1.1, 23.64], [3.78, 2.2, 24.7], [0.0, 4.38, 7.19], [1.89, 5.46, 8.25], [1.89, 3.28, 8.82], [1.89, 5.47, 10.51], [3.79, 6.56, 11.07], [0.0, 4.37, 12.13], [3.79, 6.56, 13.49], [0.0, 4.37, 14.53], [1.89, 5.46, 15.09], [3.79, 4.37, 16.8], [1.89, 5.46, 17.36], [1.89, 3.28, 18.41], [1.89, 5.46, 19.77], [3.79, 6.55, 20.81], [3.79, 4.37, 21.38], [3.79, 6.55, 23.05], [3.79, 4.38, 23.64], [1.89, 5.5, 24.68], [1.9, 7.65, 7.19], [0.0, 8.74, 8.25], [0.0, 6.56, 8.82], [0.0, 8.74, 10.51], [1.89, 9.84, 11.07], [1.89, 7.65, 12.13], [1.89, 9.84, 13.49], [1.89, 7.65, 14.53], [0.0, 8.74, 15.09], [1.89, 7.65, 16.8], [0.0, 8.74, 17.36], [0.0, 6.56, 18.41], [3.79, 8.74, 19.77], [1.89, 9.84, 20.81], [1.89, 7.65, 21.37], [1.89, 9.84, 23.06], [1.89, 7.65, 23.62], [3.78, 8.72, 24.68], [0.0, 10.93, 7.19], [1.89, 12.02, 8.25], [1.89, 9.84, 8.82], [1.89, 12.02, 10.51], [3.79, 13.12, 11.07], [0.0, 10.93, 12.13], [3.79, 13.12, 13.49], [0.0, 10.93, 14.53], [1.89, 12.02, 15.09], [3.79, 10.93, 16.8], [1.89, 12.02, 17.36], [1.89, 9.84, 18.41], [1.89, 12.01, 19.76], [3.79, 13.12, 20.82], [3.79, 10.93, 21.37], [3.79, 13.12, 23.06], [3.79, 10.93, 23.61], [1.9, 12.03, 24.65], [1.9, 14.21, 7.19], [0.0, 15.3, 8.25], [0.0, 13.12, 8.82], [0.0, 15.3, 10.51], [1.89, 16.39, 11.07], [1.89, 14.21, 12.13], [1.89, 16.39, 13.49], [1.89, 14.21, 14.53], [0.0, 15.3, 15.09], [1.89, 14.21, 16.8], [0.0, 15.3, 17.36], [0.0, 13.12, 18.41], [3.79, 15.3, 19.76], [1.89, 16.39, 20.8], [1.89, 14.2, 21.37], [1.89, 16.37, 23.03], [1.89, 14.21, 23.64], [3.79, 15.33, 24.68], [0.0, 17.49, 7.19], [1.89, 18.58, 8.25], [1.89, 16.39, 8.82], [1.89, 18.58, 10.51], [3.79, 0.0, 11.07], [0.0, 17.49, 12.13], [3.79, 19.67, 13.49], [0.0, 17.49, 14.53], [1.89, 18.58, 15.09], [3.79, 17.49, 16.8], [1.89, 18.58, 17.36], [1.89, 16.39, 18.41], [1.89, 18.59, 19.77], [3.79, 0.0, 20.82], [3.79, 17.49, 21.36], [3.79, 19.68, 23.08], [3.79, 17.46, 23.6], [1.9, 18.49, 24.63], [1.83, 7.84, 37.84], [1.84, 4.06, 37.28], [3.73, 5.98, 36.46], [3.72, 9.03, 35.95], [1.83, 1.51, 35.69], [1.83, 7.28, 34.66], [3.72, 4.4, 34.1], [3.73, 10.23, 33.38], [1.83, 2.52, 32.84], [1.83, 5.68, 32.14], [3.73, 7.85, 31.64], [3.72, 3.74, 30.94], [1.83, 0.97, 30.35], [1.83, 6.66, 29.31], [3.73, 8.96, 29.04], [3.72, 2.22, 28.51], [1.83, 4.14, 27.72], [1.83, 10.16, 27.22], [1.83, 17.67, 37.84], [1.84, 13.9, 37.28], [3.73, 15.82, 36.46], [3.72, 18.87, 35.95], [1.83, 11.35, 35.69], [1.83, 17.11, 34.66], [3.72, 14.24, 34.1], [3.73, 0.4, 33.38], [1.83, 12.36, 32.84], [1.83, 15.51, 32.13], [3.73, 17.68, 31.63], [3.73, 13.57, 30.93], [1.83, 10.81, 30.34], [1.83, 16.5, 29.29], [3.73, 18.82, 29.03], [3.73, 12.02, 28.49], [1.84, 13.97, 27.66], [1.83, 0.35, 27.23]], "largest_force_eV_per_A": 0.072}, "notes_on_the_results": {"warnings": ["TaSb₂ has few states at its Fermi level, which its faces, strain or doping can therefore move, and it's calculated without spin–orbit coupling."]}, "run_times": ["structure search with the learned potential PET-MAD and D3 (144 atoms): 260 s on 16 vCPUs (AMD EPYC).", "r²SCAN+rVV10 potentials and edges of a bulk crystal in our DFT code (6 atoms): 11 s on 16 vCPUs (AMD EPYC).", "HSE06 band edges of a bulk crystal in our DFT code (6 atoms): 9 s on 16 vCPUs (AMD EPYC).", "r²SCAN+rVV10 relaxation of a slab in our DFT code, 3 runs (36 to 144 atoms): 101 to 1,061 s each on 16 vCPUs (AMD EPYC, Intel Xeon).", "r²SCAN+rVV10 single point of a slab in our DFT code, 2 runs (108 to 144 atoms): 267 to 593 s each on 60 vCPUs (Intel Xeon).", "r²SCAN+rVV10 single point of a slab in our DFT code (36 atoms): 145 s on 16 vCPUs (Intel Xeon)."]}